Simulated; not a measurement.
{"series": "Adsorption of SiH4 on bare oxides", "what_changes": "the oxide", "about": "These values are gathered from the members' own records, and the series may have further members that aren't given here. A pair of members is compared in the methods that have both. The methods disagree on it if two put it in opposite orders, each by more than any stated margin, and it's otherwise too close to tell if one is within that margin. Signs are counted likewise. A percentage is null where the mean size is within the margin. Agreement between methods doesn't show that they're right.", "quantities": [{"quantity": "adsorption energy, in eV", "methods_and_checks": ["Plane-wave PAW DFT, with one adsorbate in a periodic slab's cell. A learned potential proposed the poses, r²SCAN+rVV10 relaxed the best, and the other functionals took its lowest structure, which they relaxed again on metals and left as it was elsewhere, so another form may be lower in them. Each value is for the lowest structure found in which the adsorbate stays whole, counted from the clean slab and the free adsorbate, and is negative for binding. A member that reacted in every start, or in effect in its lowest structure, is missing. Reactions weren't searched for and no barrier was calculated, so a member with no remark on a lower product may be only metastable too. Members can also differ in their cell, as each one's coverage shows, and unlike surfaces in their slab's thickness and in how fully they're ended."], "members": [{"member": "bare MgO(100)", "note": "0.7 per nm²; no bond to the surface; its class is unchecked against measurements", "r²SCAN+rVV10": -0.34, "rev-vdW-DF2": -0.25, "RPBE-D3": -0.45, "HSE06-D3": -0.48, "ωB97M-V": -0.35}, {"member": "bare α-Al₂O₃(0001)", "note": "0.7 per nm²; H partly bonded to the surface's Al at 1.88 Å; the search also met a lower product of a reaction, at -1.11 eV in r²SCAN+rVV10; its class is unchecked against measurements", "r²SCAN+rVV10": -0.54, "rev-vdW-DF2": -0.48, "RPBE-D3": -0.49, "HSE06-D3": -0.64, "ωB97M-V": -0.53}, {"member": "bare α-quartz SiO₂(0001), closed by siloxane bridges", "note": "0.7 per nm²; no bond to the surface; its class is unchecked against measurements", "r²SCAN+rVV10": -0.17, "rev-vdW-DF2": -0.17, "RPBE-D3": -0.19, "HSE06-D3": -0.24, "ωB97M-V": -0.2}, {"member": "bare anatase TiO₂(101)", "note": "0.9 per nm²; H partly bonded to the surface's Ti at 2.25 Å; its class is unchecked against measurements", "r²SCAN+rVV10": -0.34, "rev-vdW-DF2": -0.28, "RPBE-D3": -0.3, "HSE06-D3": -0.43, "ωB97M-V": -0.35}, {"member": "bare NiO(100)", "note": "0.7 per nm²; Si bonded to the surface's O at 1.70 Å; its class is unchecked against measurements", "r²SCAN+rVV10": -0.86, "rev-vdW-DF2": -0.77, "RPBE-D3": -0.66, "HSE06-D3": -0.8}, {"member": "bare Cu₂O(111)", "note": "0.8 per nm²; H bonded to the surface's Cu at 1.54 Å; counted from a metastable form of the clean slab; its class is unchecked against measurements; its own record has a doubt. ", "r²SCAN+rVV10": -0.82, "rev-vdW-DF2": -0.68, "RPBE-D3": -0.85, "HSE06-D3": -0.9, "ωB97M-V": -0.79}, {"member": "bare wurtzite ZnO(10-10)", "note": "0.7 per nm²; H partly bonded to the surface's Zn at 1.88 Å; the search also met a lower product of a reaction, at -1.67 eV in r²SCAN+rVV10; its class is unchecked against measurements", "r²SCAN+rVV10": -0.53, "rev-vdW-DF2": -0.44, "RPBE-D3": -0.53, "HSE06-D3": -0.56, "ωB97M-V": -0.5}, {"member": "bare β-Ga₂O₃(010)", "note": "0.7 per nm²; Si bonded to the surface's O at 1.82 Å, with 2 Si–H bonds much stretched; counted from a metastable form of the clean slab; the search also met a lower product of a reaction, at -2.41 eV in r²SCAN+rVV10; its class is unchecked against measurements; its own record has a doubt", "r²SCAN+rVV10": -1.54, "rev-vdW-DF2": -1.18, "RPBE-D3": -0.95, "HSE06-D3": -1.6, "ωB97M-V": -1.42}, {"member": "bare bixbyite Y₂O₃(111)", "note": "0.5 per nm²; Si bonded to the surface's O at 1.80 Å; its class is unchecked against measurements", "r²SCAN+rVV10": -0.82, "rev-vdW-DF2": -0.61, "RPBE-D3": -0.49, "HSE06-D3": -0.98, "ωB97M-V": -0.81}, {"member": "bare monoclinic ZrO₂(-111)", "note": "0.8 per nm²; Si bonded to the surface's O at 1.73 Å; the search also met a lower product of a reaction, at -0.81 eV in r²SCAN+rVV10; its class is unchecked against measurements", "r²SCAN+rVV10": -0.7, "rev-vdW-DF2": -0.44, "RPBE-D3": -0.3, "HSE06-D3": -0.88, "ωB97M-V": -0.71}, {"member": "bare α-MoO₃(010)", "note": "0.8 per nm²; no bond to the surface; the search also met a lower product of a reaction, at -2.08 eV in r²SCAN+rVV10; that product may have a partly filled band, so its energy may depend more than usual on the coverage; its class is unchecked against measurements; its own record has a doubt", "r²SCAN+rVV10": -0.2, "rev-vdW-DF2": -0.15, "RPBE-D3": -0.17, "HSE06-D3": -0.23, "ωB97M-V": -0.22}, {"member": "bare rutile SnO₂(110)", "note": "0.8 per nm²; H partly bonded to the surface's Sn at 2.08 Å; the search also met a lower product of a reaction, at -2.98 eV in r²SCAN+rVV10; that product may have a partly filled band, so its energy may depend more than usual on the coverage; its class is unchecked against measurements; its own record has a doubt", "r²SCAN+rVV10": -0.63, "rev-vdW-DF2": -0.51, "RPBE-D3": -0.42, "HSE06-D3": -0.68, "ωB97M-V": -0.65}, {"member": "bare hexagonal La₂O₃(0001)", "note": "0.8 per nm²; Si bonded to the surface's O at 1.81 Å; its class is unchecked against measurements", "r²SCAN+rVV10": -0.57, "rev-vdW-DF2": -0.35, "RPBE-D3": -0.16, "HSE06-D3": -0.8, "ωB97M-V": -0.56}, {"member": "bare monoclinic HfO₂(-111)", "note": "0.8 per nm²; Si bonded to the surface's O at 1.73 Å; the search also met a lower product of a reaction, at -0.92 eV in r²SCAN+rVV10; its class is unchecked against measurements", "r²SCAN+rVV10": -0.8, "rev-vdW-DF2": -0.51, "RPBE-D3": -0.36, "HSE06-D3": -0.94, "ωB97M-V": -0.79}, {"member": "bare monoclinic WO₃(001)", "note": "0.9 per nm²; H partly bonded to the surface's W at 2.26 Å; the search also met a lower product of a reaction, at -1.74 eV in r²SCAN+rVV10; that product may have a partly filled band, so its energy may depend more than usual on the coverage; its class is unchecked against measurements; its own record has a doubt", "r²SCAN+rVV10": -0.49, "rev-vdW-DF2": -0.4, "RPBE-D3": -0.42, "HSE06-D3": -0.54, "ωB97M-V": -0.48}], "agreement": {"margin": 0.05, "all methods": {"on_each_member's_sign": {"agree": 15, "disagree": 0}, "on_each_pair's_order": {"agree": 63, "disagree": 23, "too_close_to_tell": 19}}, "rev-vdW-DF2 against r²SCAN+rVV10": {"on_each_member's_sign": {"agree": 15, "disagree": 0}, "on_each_pair's_order": {"agree": 85, "disagree": 1, "too_close_to_tell": 19}, "mean_difference": 0.142, "mean_absolute_difference_as_percent_of_the_mean_size": 22.8, "mean_absolute_difference_in_changes_between_members_as_percent_of_their_mean_size": 31.7}, "RPBE-D3 against r²SCAN+rVV10": {"on_each_member's_sign": {"agree": 15, "disagree": 0}, "on_each_pair's_order": {"agree": 68, "disagree": 15, "too_close_to_tell": 22}, "mean_difference": 0.174, "mean_absolute_difference_as_percent_of_the_mean_size": 31.3, "mean_absolute_difference_in_changes_between_members_as_percent_of_their_mean_size": 66.9}, "HSE06-D3 against r²SCAN+rVV10": {"on_each_member's_sign": {"agree": 15, "disagree": 0}, "on_each_pair's_order": {"agree": 87, "disagree": 3, "too_close_to_tell": 15}, "mean_difference": -0.09, "mean_absolute_difference_as_percent_of_the_mean_size": 15.7, "mean_absolute_difference_in_changes_between_members_as_percent_of_their_mean_size": 22.4}, "ωB97M-V against r²SCAN+rVV10": {"on_each_member's_sign": {"agree": 14, "disagree": 0}, "on_each_pair's_order": {"agree": 81, "disagree": 0, "too_close_to_tell": 10}, "mean_difference": 0.00929, "mean_absolute_difference_as_percent_of_the_mean_size": 3.9, "mean_absolute_difference_in_changes_between_members_as_percent_of_their_mean_size": 9.7}}}]}